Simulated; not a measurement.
{"formula": "MgMn2O8", "space_group": "P-3m1", "property": "phonon spectrum", "method": {"name": "harmonic phonons by finite displacements in r²SCAN+rVV10", "program": "Our DFT code for the forces and phonopy 4.13 for the interpolation, with our own scripts for the force constants and sums", "known_error": "In our tests of r²SCAN, 11 of 136 crystals with a measured structure had an imaginary mode, and in 7 crystals whose lowest mode was at 20i to 73i cm⁻¹, VASP's lay within 9 cm⁻¹ of it."}, "notes": ["The force constants are from frozen waves at 4 distinct wavevectors, on a superlattice that is at least 10 Å across.", "The LO–TO splitting is from Born charges and ε∞ found by perturbation theory in our DFT code with r²SCAN.", "The optical frequencies at Γ are without the shift of the longitudinal modes.", "The zone's boundary is listed only where a wave doubles the cell.", "The dispersion's lines are in the reciprocal axes of the conventional cell, and run from Γ up to the wave that doubles the primitive cell. A point with * is interpolated, which is least sure for the lowest branches, and can make a real mode imaginary. At ζ = 0 the longitudinal modes have their shift for that direction.", "A negative frequency is an imaginary one.", "The remaining notes are on the crystal's structure and ground state.", "The gap in r²SCAN+rVV10 is typically 20 to 30% too narrow, by our tests."], "caution": "Some of these results are doubtful; see the notes after them.", "values": {"has_imaginary_modes": true, "most_imaginary_frequency_cm-1": -47, "most_imaginary_at": "Γ", "highest_frequency_cm-1": 1066, "optical_frequencies_at_gamma_cm-1": [-47, -47, 85, 129, 129, 139, 154, 159, 159, 294, 294, 310, 364, 364, 367, 367, 401, 409, 428, 428, 434, 434, 956, 956, 968, 977, 986, 986, 1033, 1035], "highest_longitudinal_frequency_at_gamma_cm-1": 1065, "frequencies_at_zone_boundary_cm-1": {"L": [35, 44, 68, 86, 105, 121, 132, 133, 136, 140, 163, 170, 291, 296, 332, 346, 363, 363, 366, 396, 399, 427, 430, 431, 434, 962, 963, 968, 984, 986, 1019, 1043, 1057], "A": [44, 47, 47, 76, 76, 82, 117, 117, 131, 131, 141, 146, 301, 301, 348, 351, 351, 378, 378, 408, 410, 411, 411, 448, 448, 951, 951, 974, 978, 991, 991, 1038, 1066], "M": [45, 58, 83, 95, 100, 112, 113, 115, 132, 160, 162, 175, 288, 302, 345, 354, 360, 360, 369, 404, 404, 410, 429, 436, 443, 956, 963, 967, 983, 989, 1029, 1031, 1056]}, "dispersion_cm-1": {"(ζ, 0, 0)": {"ζ = 0": [-47, -47, 0, 0, 0, 85, 129, 135, 139, 154, 159, 159, 294, 310, 349, 364, 367, 367, 372, 401, 409, 428, 428, 434, 441, 956, 956, 968, 977, 986, 1033, 1035, 1052], "ζ = 1/4*": [-31, 46, 55, 56, 80, 94, 130, 132, 140, 148, 153, 164, 297, 301, 349, 359, 364, 365, 370, 401, 407, 417, 422, 440, 443, 956, 956, 974, 977, 987, 1032, 1033, 1054], "ζ = 1/2": [45, 58, 83, 95, 100, 112, 113, 115, 132, 160, 162, 175, 288, 302, 345, 354, 360, 360, 369, 404, 404, 410, 429, 436, 443, 956, 963, 967, 983, 989, 1029, 1031, 1056]}, "(ζ, ζ, 0)": {"ζ = 0": [-47, -47, 0, 0, 0, 85, 129, 135, 139, 154, 159, 159, 294, 310, 349, 364, 367, 367, 372, 401, 409, 428, 428, 434, 441, 956, 956, 968, 977, 986, 1033, 1035, 1052], "ζ = 1/3*": [65, 65, 66, 96, 96, 99, 116, 131, 131, 171, 172, 172, 289, 319, 319, 355, 359, 359, 363, 403, 403, 416, 433, 433, 442, 965, 965, 976, 976, 977, 1029, 1029, 1059], "ζ = 1/2": [45, 58, 83, 95, 100, 112, 113, 115, 132, 160, 162, 175, 288, 302, 345, 354, 360, 360, 369, 404, 404, 410, 429, 436, 443, 956, 963, 967, 983, 989, 1029, 1031, 1056]}, "(0, 0, ζ)": {"ζ = 0": [-47, -47, 0, 0, 0, 85, 129, 129, 139, 154, 159, 159, 294, 294, 349, 364, 364, 367, 367, 409, 412, 428, 428, 434, 434, 956, 956, 975, 977, 986, 986, 1035, 1065], "ζ = 1/4*": [-20, -20, 28, 51, 51, 83, 123, 123, 140, 148, 148, 150, 298, 298, 349, 355, 355, 375, 375, 409, 411, 417, 417, 443, 443, 953, 953, 975, 978, 989, 989, 1036, 1066], "ζ = 1/2": [44, 47, 47, 76, 76, 82, 117, 117, 131, 131, 141, 146, 301, 301, 348, 351, 351, 378, 378, 408, 410, 411, 411, 448, 448, 951, 951, 974, 978, 991, 991, 1038, 1066]}}, "density_of_states": {"bin_width_cm-1": 100, "percent_of_modes": [15, 21, 3, 20, 16, 0, 0, 0, 0, 15, 9], "percent_imaginary": 0.8}, "mean_frequency_cm-1": null, "zero_point_energy_meV_per_atom": null, "vibrational_entropy_J_per_K_mol_atoms": null, "isochoric_heat_capacity_J_per_K_mol_atoms": null}, "structure": {"cell": {"a": 5.574, "c": 5.322}, "sites": [["Mg", "1a", 0, 0, 0], ["Mn", "2d", "1/3", "2/3", 0.3129], ["O", "2d", "1/3", "2/3", 0.6073], ["O", "6i", 0.1763, 0.8237, 0.2164]], "relaxed_in": "r²SCAN+rVV10", "starting_structure": "a guess, made by putting other elements into another crystal's structure, and relaxing or resizing it with learned potentials"}, "ground_state": {"method": "r²SCAN+rVV10", "program": "our DFT code", "energy_above_hull_meV_per_atom": 225, "magnetic_order": "none"}, "notes_on_the_results": {"notes": ["There are imaginary modes at 1 of the 4 wavevectors that were calculated. The lowest calculated mode is 47i cm⁻¹ at Γ. It has 91% of its kinetic energy on O. O moves furthest. So the crystal would distort at 0 K, unless zero-point motion prevents it. Heat can make such a structure stable, which harmonic phonons can't show.", "The sums over the modes don't count as values, since they need every mode to be real. With every imaginary mode, which is 0.8% of all, taken as a real one of the same size, the sums over the zone give a mean frequency of 429 cm⁻¹, a zero-point energy of 79.8 meV per atom, and at 298 K an entropy of 21.9 and a heat capacity of 17.5 J/(K·mol of atoms). The lowest gap in the spectrum runs from 175 to 288 cm⁻¹.", "The remaining notes are on the crystal's structure and ground state.", "The crystal's relaxation moved far from the starting structure."]}, "run_times": {"this_property": ["Our DFT code, r²SCAN+rVV10 single point (11 atoms, 6×6×6 k-mesh): 14 s on 4 vCPUs (AMD EPYC).", "Our DFT code, r²SCAN+rVV10 single point, 37 runs: from 9 s (11 atoms, 6×6×6 k-mesh) to 27 s (22 atoms, 108 k-points) on 16 vCPUs (AMD EPYC), summing to 11 min.", "Our DFT code, r²SCAN DFPT permittivity and Born charges with their ground state (11 atoms, 5×5×5 k-mesh, further k-points of its own for the field's response): 13 s on 16 vCPUs (AMD EPYC).", "phonopy, phonon spectrum and thermal properties from given force constants (11 atoms): 10 s on 4 vCPUs (Intel Xeon).", "phonopy, phonon density of states from given force constants (11 atoms): 4 s on 4 vCPUs (Intel Xeon).", "phonopy, phonon dispersion from given force constants (11 atoms): 2 s on 4 vCPUs (Intel Xeon).", "Together these used 3.0 vCPU-hours."]}}